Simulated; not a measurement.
{"formula": "Ge3O4", "space_group": "P4_2/mbc", "property": "infrared spectrum", "method": {"name": "r²SCAN, from the harmonic vibrations at Γ and the Born charges", "program": "dft", "known_error": "In our tests of r²SCAN on 200 measured infrared and Raman lines of 41 crystals, half of the frequencies were within 1.6% and nine in ten within 7%, soft ones worst, but no intensity was compared with a measurement."}, "notes": ["By symmetry, the optical modes are 5A1g + 7B1g + 5B2g + 9Eg, seen in Raman spectra alone; 4A2u + 12Eu, seen in infrared spectra alone; and 3A1u + 7A2g + 5B1u + 3B2u, seen in neither.", "Only a few kinds of bond are examined in naming a mode's motion, so it may also stretch others.", "The lines are at their harmonic, transverse frequencies. Stability away from Γ wasn't calculated. Intensities are areas, averaged over directions and for a mole of the formula as it's written. A relative one has the largest as 100, and is null where symmetry forbids the line. Brackets give the direction of the field that is absorbed. Only the main shares of the kinetic energy are given.", "The remaining notes are on the crystal's structure and ground state.", "The gap in r²SCAN is typically 20 to 30% too narrow, by our tests."], "caution": "The crystal's structure or ground state is in some doubt; see the notes after the results.", "values": {"infrared_active_lines": 16, "strongest_line_cm-1": 450, "its_intensity_km_per_mol": 2018, "total_intensity_km_per_mol": 6237, "highest_polar_longitudinal_frequency_cm-1": 680, "lines": [{"frequency_cm-1": 78, "symmetry": "Eg", "relative_intensity": null, "raman_active": true, "kinetic_energy": "Ge 87%"}, {"frequency_cm-1": 88, "symmetry": "B1u", "relative_intensity": null, "raman_active": false, "kinetic_energy": "Ge 86%"}, {"frequency_cm-1": 99, "symmetry": "B1g", "relative_intensity": null, "raman_active": true, "kinetic_energy": "Ge 74%, O 26%"}, {"frequency_cm-1": 111, "symmetry": "Eu (⊥ c)", "relative_intensity": 4, "raman_active": false, "kinetic_energy": "Ge 84%, O 16%"}, {"frequency_cm-1": 128, "symmetry": "A2g", "relative_intensity": null, "raman_active": false, "kinetic_energy": "Ge 90%"}, {"frequency_cm-1": 132, "symmetry": "Eu (⊥ c)", "relative_intensity": 2, "raman_active": false, "kinetic_energy": "Ge 93%"}, {"frequency_cm-1": 137, "symmetry": "B1u", "relative_intensity": null, "raman_active": false, "kinetic_energy": "Ge 79%, O 21%"}, {"frequency_cm-1": 139, "symmetry": "B1g", "relative_intensity": null, "raman_active": true, "kinetic_energy": "Ge 99%"}, {"frequency_cm-1": 139, "symmetry": "Eg", "relative_intensity": null, "raman_active": true, "kinetic_energy": "Ge 91%"}, {"frequency_cm-1": 141, "symmetry": "A2u (∥ c)", "relative_intensity": 1, "raman_active": false, "kinetic_energy": "Ge 78%, O 22%"}, {"frequency_cm-1": 153, "symmetry": "A1g", "relative_intensity": null, "raman_active": true, "kinetic_energy": "Ge 99%"}, {"frequency_cm-1": 158, "symmetry": "A2g", "relative_intensity": null, "raman_active": false, "kinetic_energy": "Ge 78%, O 22%"}, {"frequency_cm-1": 169, "symmetry": "Eu (⊥ c)", "relative_intensity": 4, "raman_active": false, "kinetic_energy": "Ge 93%"}, {"frequency_cm-1": 172, "symmetry": "B2g", "relative_intensity": null, "raman_active": true, "kinetic_energy": "Ge 91%"}, {"frequency_cm-1": 183, "symmetry": "Eg", "relative_intensity": null, "raman_active": true, "kinetic_energy": "Ge 64%, O 36%"}, {"frequency_cm-1": 215, "symmetry": "B2u", "relative_intensity": null, "raman_active": false, "kinetic_energy": "Ge 99%"}, {"frequency_cm-1": 220, "symmetry": "Eu (⊥ c)", "relative_intensity": 1, "raman_active": false, "kinetic_energy": "Ge 62%, O 38%"}, {"frequency_cm-1": 220, "symmetry": "A1u", "relative_intensity": null, "raman_active": false, "kinetic_energy": "Ge 99%"}, {"frequency_cm-1": 230, "symmetry": "B1u", "relative_intensity": null, "raman_active": false, "kinetic_energy": "O 94%"}, {"frequency_cm-1": 237, "symmetry": "Eg", "relative_intensity": null, "raman_active": true, "kinetic_energy": "O 57%, Ge 43%"}, {"frequency_cm-1": 239, "symmetry": "A1g", "relative_intensity": null, "raman_active": true, "kinetic_energy": "Ge 87%"}, {"frequency_cm-1": 243, "symmetry": "A2u (∥ c)", "relative_intensity": 4, "raman_active": false, "kinetic_energy": "O 82%, Ge 18%"}, {"frequency_cm-1": 246, "symmetry": "B2g", "relative_intensity": null, "raman_active": true, "kinetic_energy": "Ge 92%"}, {"frequency_cm-1": 263, "symmetry": "Eu (⊥ c)", "relative_intensity": 41, "raman_active": false, "kinetic_energy": "Ge 66%, O 34%"}, {"frequency_cm-1": 274, "symmetry": "A2g", "relative_intensity": null, "raman_active": false, "kinetic_energy": "O 76%, Ge 24%"}, {"frequency_cm-1": 288, "symmetry": "Eg", "relative_intensity": null, "raman_active": true, "kinetic_energy": "Ge 98%"}, {"frequency_cm-1": 291, "symmetry": "B1g", "relative_intensity": null, "raman_active": true, "kinetic_energy": "O 71%, Ge 29%"}, {"frequency_cm-1": 332, "symmetry": "Eu (⊥ c)", "relative_intensity": 4, "raman_active": false, "kinetic_energy": "O 72%, Ge 28%"}, {"frequency_cm-1": 340, "symmetry": "A1g", "relative_intensity": null, "raman_active": true, "kinetic_energy": "O 89%"}, {"frequency_cm-1": 376, "symmetry": "B1g", "relative_intensity": null, "raman_active": true, "kinetic_energy": "O 100%"}, {"frequency_cm-1": 394, "symmetry": "Eu (⊥ c)", "relative_intensity": 8, "raman_active": false, "kinetic_energy": "O 91%"}, {"frequency_cm-1": 402, "symmetry": "A1u", "relative_intensity": null, "raman_active": false, "kinetic_energy": "O 99%", "motion": "stretches Ge–O"}, {"frequency_cm-1": 405, "symmetry": "B2g", "relative_intensity": null, "raman_active": true, "kinetic_energy": "O 90%"}, {"frequency_cm-1": 408, "symmetry": "Eu (⊥ c)", "relative_intensity": 76, "raman_active": false, "kinetic_energy": "O 52%, Ge 48%"}, {"frequency_cm-1": 409, "symmetry": "B1g", "relative_intensity": null, "raman_active": true, "kinetic_energy": "Ge 85%"}, {"frequency_cm-1": 417, "symmetry": "Eg", "relative_intensity": null, "raman_active": true, "kinetic_energy": "O 100%", "motion": "stretches Ge–O"}, {"frequency_cm-1": 419, "symmetry": "A2g", "relative_intensity": null, "raman_active": false, "kinetic_energy": "O 63%, Ge 37%"}, {"frequency_cm-1": 429, "symmetry": "Eu (⊥ c)", "relative_intensity": 5, "raman_active": false, "kinetic_energy": "O 98%", "motion": "stretches Ge–O"}, {"frequency_cm-1": 431, "symmetry": "B1u", "relative_intensity": null, "raman_active": false, "kinetic_energy": "O 79%, Ge 21%", "motion": "stretches Ge–O"}, {"frequency_cm-1": 434, "symmetry": "A2g", "relative_intensity": null, "raman_active": false, "kinetic_energy": "Ge 57%, O 43%"}, {"frequency_cm-1": 450, "symmetry": "A2u (∥ c)", "relative_intensity": 100, "raman_active": false, "kinetic_energy": "O 81%, Ge 19%", "motion": "stretches Ge–O"}, {"frequency_cm-1": 457, "symmetry": "B2u", "relative_intensity": null, "raman_active": false, "kinetic_energy": "O 100%", "motion": "stretches Ge–O"}, {"frequency_cm-1": 460, "symmetry": "Eg", "relative_intensity": null, "raman_active": true, "kinetic_energy": "O 92%", "motion": "stretches Ge–O"}, {"frequency_cm-1": 474, "symmetry": "A1g", "relative_intensity": null, "raman_active": true, "kinetic_energy": "O 98%", "motion": "stretches Ge–O"}, {"frequency_cm-1": 504, "symmetry": "Eg", "relative_intensity": null, "raman_active": true, "kinetic_energy": "O 95%", "motion": "stretches Ge–O"}, {"frequency_cm-1": 513, "symmetry": "A2u (∥ c)", "relative_intensity": 2, "raman_active": false, "kinetic_energy": "O 93%", "motion": "stretches Ge–O"}, {"frequency_cm-1": 527, "symmetry": "B1u", "relative_intensity": null, "raman_active": false, "kinetic_energy": "O 92%", "motion": "stretches Ge–O"}, {"frequency_cm-1": 527, "symmetry": "Eu (⊥ c)", "relative_intensity": 43, "raman_active": false, "kinetic_energy": "O 79%, Ge 21%", "motion": "stretches Ge–O"}, {"frequency_cm-1": 561, "symmetry": "A2g", "relative_intensity": null, "raman_active": false, "kinetic_energy": "O 91%", "motion": "stretches Ge–O"}, {"frequency_cm-1": 564, "symmetry": "B2g", "relative_intensity": null, "raman_active": true, "kinetic_energy": "O 97%", "motion": "stretches Ge–O"}, {"frequency_cm-1": 588, "symmetry": "Eg", "relative_intensity": null, "raman_active": true, "kinetic_energy": "O 97%", "motion": "stretches Ge–O"}, {"frequency_cm-1": 597, "symmetry": "Eu (⊥ c)", "relative_intensity": 0, "raman_active": false, "kinetic_energy": "O 87%", "motion": "stretches Ge–O"}, {"frequency_cm-1": 610, "symmetry": "B1g", "relative_intensity": null, "raman_active": true, "kinetic_energy": "O 88%", "motion": "stretches Ge–O"}, {"frequency_cm-1": 622, "symmetry": "Eu (⊥ c)", "relative_intensity": 13, "raman_active": false, "kinetic_energy": "O 95%", "motion": "stretches Ge–O"}, {"frequency_cm-1": 634, "symmetry": "B2u", "relative_intensity": null, "raman_active": false, "kinetic_energy": "O 99%", "motion": "stretches Ge–O"}, {"frequency_cm-1": 648, "symmetry": "B1g", "relative_intensity": null, "raman_active": true, "kinetic_energy": "O 98%", "motion": "stretches Ge–O"}, {"frequency_cm-1": 649, "symmetry": "A1u", "relative_intensity": null, "raman_active": false, "kinetic_energy": "O 100%", "motion": "stretches Ge–O"}, {"frequency_cm-1": 691, "symmetry": "A1g", "relative_intensity": null, "raman_active": true, "kinetic_energy": "O 98%", "motion": "stretches Ge–O"}, {"frequency_cm-1": 696, "symmetry": "B2g", "relative_intensity": null, "raman_active": true, "kinetic_energy": "O 97%", "motion": "stretches Ge–O"}, {"frequency_cm-1": 704, "symmetry": "A2g", "relative_intensity": null, "raman_active": false, "kinetic_energy": "O 95%", "motion": "stretches Ge–O"}]}, "structure": {"cell": {"a": 8.042, "c": 5.641}, "sites": [["Ge", "4d", 0, 0.5, 0.25], ["Ge", "8h", 0.1479, 0.1674, 0], ["O", "8g", 0.3318, 0.8318, 0.25], ["O", "8h", 0.1023, 0.6203, 0]], "relaxed_in": "r²SCAN", "starting_structure": "a guess, made by putting other elements into another crystal's structure, and relaxing or resizing it with learned potentials"}, "ground_state": {"method": "r²SCAN", "program": "dft", "energy_above_hull_meV_per_atom": 100, "magnetic_order": "none"}, "notes_on_the_results": {"notes": ["The Born charges, as means over directions and each element's atoms, are 3.20 for Ge and −2.40 for O. A line's dipole needn't follow from the mean Born charges, since their principal values run from 2.39 to 4.33 for Ge and from −3.77 to −1.03 for O.", "The remaining notes are on the crystal's structure and ground state.", "Learned potentials relaxed some other structures of this formula and put them higher, and DFT didn't calculate them, so one may still be lower."]}, "run_times": {"this_property": ["r²SCAN DFPT Γ-point phonons, permittivity and Born charges with their ground state (28 atoms, 48 k-points, further k-points of its own for the field's response): 1.8 min on 16 vCPUs (AMD EPYC)."]}}